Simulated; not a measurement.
{"material": "amorphous Si₅₆Y₄₄ oxide", "family": "silicate, aluminate and oxynitride glasses", "design": {"Al": 0, "Mg": 0, "Sr": 0, "La": 0, "Y": 44, "Sc": 0, "Ta": 0, "Ti": 0, "nitrogen": 0}, "nominal_atomic_percent": {"Si": 20.14, "Y": 15.83, "O": 64.03}, "method": "One small cell of this glass, which a learned potential quenched from the melt. r²SCAN in the DFT code relaxed the atoms without spin, in a cell whose volume the potential had set, and HSE06 was run on the result. A gap lies between a cell's highest filled and lowest empty levels at Γ, so tail and defect states count. The formation energy is from the elements' crystals and O₂ and N₂ molecules, with no correction. The quench is many orders of magnitude faster than any real melt's, and the glass has no hydrogen or pores, so a deposited film may be denser or lighter. This composition may crystallise or unmix when it is really melted.", "check_against_measurements": "None of these values has been checked against measurements.", "atoms_in_the_cell": {"O": 50, "Si": 16, "Y": 12}, "shows_crystalline_order": false, "formation_energy_ev_per_atom": -3.291, "r2scan_gap_ev": 4.693, "hse06_gap_ev": 5.749, "relaxation": {"converged": true, "steps": 7, "energy_change_ev": -0.094, "largest_force_left_ev_per_angstrom": 0.033}, "structure_from_the_learned_potential": {"cubic_cell_side_angstrom": 10.219, "positions_angstrom": {"O": [[3.254, 5.601, 2.239], [7.185, 8.419, 0.667], [6.996, 8.076, 3.227], [9.014, 0.958, 7.441], [4.127, 7.436, 6.661], [1.612, 7.19, 0.838], [9.393, 9.502, 5.409], [6.593, 2.673, 8.139], [4.937, 1.967, 5.467], [4.991, 0.457, 8.83], [3.149, 0.085, 6.251], [5.098, 9.597, 1.949], [0.538, 1.854, 1.742], [5.394, 5.27, 7.369], [9.33, 7.719, 1.64], [6.851, 6.841, 5.923], [6.891, 3.733, 5.344], [9.227, 6.0, 7.854], [9.466, 5.176, 0.176], [8.885, 3.962, 3.386], [7.218, 5.363, 1.738], [2.733, 6.171, 4.841], [9.166, 6.016, 4.779], [0.921, 4.077, 4.661], [2.586, 0.832, 0.33], [3.158, 0.805, 3.789], [1.163, 8.452, 3.165], [4.875, 4.983, 4.226], [1.169, 2.506, 9.285], [8.919, 8.77, 8.387], [6.177, 2.177, 3.167], [7.116, 5.022, 9.463], [7.452, 0.563, 9.52], [0.568, 5.848, 2.765], [5.397, 2.373, 0.245], [8.082, 2.934, 0.638], [2.277, 5.581, 7.264], [8.43, 10.107, 2.485], [2.077, 2.604, 6.398], [10.188, 1.617, 5.156], [9.85, 3.572, 6.949], [5.297, 9.714, 4.615], [4.227, 6.876, 0.111], [1.385, 7.951, 6.225], [6.24, 7.608, 8.357], [10.142, 0.34, 9.841], [7.55, 1.226, 5.215], [2.637, 4.897, 10.05], [3.916, 3.181, 8.108], [4.516, 7.502, 3.448]], "Si": [[2.906, 6.188, 0.752], [8.881, 0.107, 8.84], [5.481, 8.767, 3.302], [8.025, 8.662, 2.03], [8.936, 0.749, 5.849], [5.651, 6.866, 7.037], [1.023, 1.417, 0.289], [0.635, 3.001, 5.843], [6.413, 2.314, 4.747], [2.588, 6.877, 6.337], [8.006, 4.518, 0.589], [6.164, 1.579, 9.215], [0.637, 7.343, 2.154], [3.833, 6.062, 3.652], [4.135, 0.563, 5.075], [10.036, 4.972, 3.869]], "Y": [[8.324, 7.02, 9.606], [8.696, 1.979, 2.396], [3.804, 4.076, 6.177], [2.945, 1.366, 8.211], [5.279, 8.747, 9.945], [4.902, 4.447, 9.452], [4.256, 1.387, 1.877], [9.2, 7.526, 6.352], [1.38, 9.749, 4.778], [0.792, 4.62, 8.769], [7.073, 5.502, 3.902], [7.723, 4.306, 7.333]]}}, "structure_relaxed_by_dft": {"cubic_cell_side_angstrom": 10.219, "positions_angstrom": {"O": [[3.242, 5.648, 2.246], [7.194, 8.406, 0.652], [6.973, 8.067, 3.202], [9.005, 0.955, 7.45], [4.134, 7.444, 6.672], [1.57, 7.183, 0.821], [9.411, 9.512, 5.41], [6.601, 2.647, 8.111], [4.947, 1.947, 5.513], [4.963, 0.47, 8.83], [3.151, 0.066, 6.249], [5.104, 9.614, 1.942], [0.558, 1.868, 1.73], [5.375, 5.269, 7.373], [9.308, 7.682, 1.678], [6.852, 6.826, 5.933], [6.869, 3.734, 5.326], [9.239, 6.003, 7.858], [9.492, 5.137, 0.173], [8.876, 3.974, 3.373], [7.25, 5.362, 1.704], [2.74, 6.166, 4.863], [9.174, 6.024, 4.782], [0.919, 4.083, 4.677], [2.573, 0.827, 0.302], [3.187, 0.808, 3.789], [1.187, 8.417, 3.164], [4.879, 5.015, 4.205], [1.157, 2.489, 9.266], [8.907, 8.758, 8.385], [6.134, 2.172, 3.172], [7.142, 4.984, 9.448], [7.416, 0.535, 9.503], [0.579, 5.822, 2.763], [5.4, 2.389, 0.23], [8.109, 2.91, 0.651], [2.282, 5.599, 7.273], [8.434, 10.097, 2.444], [2.086, 2.61, 6.402], [10.204, 1.627, 5.168], [9.854, 3.574, 6.97], [5.325, 9.733, 4.62], [4.196, 6.932, 0.126], [1.4, 7.973, 6.231], [6.255, 7.574, 8.364], [10.109, 0.342, 9.852], [7.587, 1.254, 5.175], [2.665, 4.904, 10.071], [3.899, 3.197, 8.119], [4.465, 7.566, 3.482]], "Si": [[2.893, 6.217, 0.752], [8.86, 0.092, 8.842], [5.482, 8.79, 3.303], [8.015, 8.656, 2.021], [8.951, 0.76, 5.856], [5.652, 6.859, 7.04], [1.009, 1.411, 0.276], [0.638, 3.009, 5.859], [6.399, 2.304, 4.747], [2.592, 6.889, 6.346], [8.03, 4.489, 0.577], [6.151, 1.575, 9.199], [0.625, 7.321, 2.161], [3.829, 6.1, 3.664], [4.142, 0.557, 5.086], [10.03, 4.97, 3.882]], "Y": [[8.343, 6.983, 9.625], [8.723, 1.979, 2.411], [3.795, 4.089, 6.184], [2.935, 1.378, 8.214], [5.307, 8.757, 9.924], [4.909, 4.465, 9.457], [4.237, 1.391, 1.861], [9.17, 7.528, 6.375], [1.38, 9.739, 4.763], [0.8, 4.613, 8.792], [7.086, 5.486, 3.866], [7.723, 4.301, 7.321]]}}, "run_times": ["a learned potential's quench at 7 K/ps in LAMMPS, 4 melts to a run, 4 runs (403 atoms): 3,274 to 4,051 s each on 4 vCPUs (AMD EPYC).", "a learned potential's quench of 6 small cells in LAMMPS (78 atoms): 180 s on 4 vCPUs (AMD EPYC).", "r²SCAN relaxation, 6 runs (78 to 83 atoms): 26 to 98 s each on 16 vCPUs (Intel Xeon).", "r²SCAN single point, 6 runs (78 to 83 atoms): 7 to 13 s each on 16 vCPUs (Intel Xeon).", "HSE06 single point, 6 runs (78 to 83 atoms): 17 to 42 s each on 16 vCPUs (Intel Xeon)."]}